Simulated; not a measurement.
{"formula": "ScMnNiGe2", "space_group": "I-4m2", "property": "orbital make-up of the electronic states", "method": {"name": "r²SCAN, with Löwdin's projections of the states", "program": "our DFT code", "known_error": "In our tests on 61 crystals, our DFT code and VASP agreed within 0.05 eV on a centre and 1 point on a share nine times in ten, but another choice of orbitals often changes a share by 10 to 60% of itself, and typically moves a centre by 0.1 eV, or by 0.3 for an early metal's d and 0.7 for a metal's p."}, "notes": ["Our DFT code projects the states on free atoms' orbitals, made orthogonal by Löwdin's method, and our own script averages over energy, so counts and shares are approximate.", "A shell's centre is the mean energy of the middle 80% of its filled states, over all its element's atoms, and its marks are the means around their 10% and 90% points. Its count includes its share of the bonds, so a formally empty shell has one too.", "Energies are from the Fermi level, and states are counted down to −12 eV, or −17 for Sc 3d, Ge 4s and Ge 4p. A shell may have gaps between its marks, so its centre is a mean and needn't be a level. Weight in a distant band can pull a mark far out, and the centre too.", "Densities of states are of both spins, and are converged to about 5%, except beside narrow peaks and in dips. Those at the Fermi level are averaged over about 0.1 eV, so beside a steep edge they take in its tail.", "The rest of the states lies in shells that aren't named, such as most elements' outer s, or in no orbital, as between the atoms. Most metals' empty p shells aren't projected on, so their neighbours' counts and shares take in part of that weight.", "The d shell of Sc is wide enough to take in part of the neighbours' states, so its weight in the filled states and at the Fermi level can be too high.", "The remaining notes are on the crystal's structure and ground state.", "r²SCAN can give a metal moments that are too large, or that the real one lacks, and can choose the wrong order."], "caution": "The crystal's structure or ground state is in some doubt; see the notes after the results.", "values": {"filled_shells": {"Sc 3d": {"electrons_per_atom": 1.9, "centre_eV": -2.19, "lower_mark_eV": -6.7, "upper_mark_eV": -0.4}, "Mn 3d": {"electrons_per_atom": 5.7, "centre_eV": -3.07, "lower_mark_eV": -4.8, "upper_mark_eV": -1.1}, "Ni 3d": {"electrons_per_atom": 8.9, "centre_eV": -2.18, "lower_mark_eV": -3.6, "upper_mark_eV": -1.0}, "Ge 4s": {"electrons_per_atom": 1.4, "centre_eV": -9.68, "lower_mark_eV": -11.5, "upper_mark_eV": -5.1}, "Ge 4p": {"electrons_per_atom": 3.3, "centre_eV": -3.76, "lower_mark_eV": -6.8, "upper_mark_eV": -1.2}}, "states_at_the_fermi_level_per_eV_per_atom": 0.38, "mean_states_per_eV_per_atom_in_ranges_from_the_fermi_level": {"−1.5 to 0 eV": 0.62, "−0.3 to 0 eV": 0.39, "0 to 0.3 eV": 0.42, "0 to 1.5 eV": 0.63}, "shares_at_the_fermi_level_percent": {"Ni 3d": 25, "Mn 3d": 25, "Sc 3d": 22, "Ge 4p": 19, "Ge 4s": 2, "the rest": 6}, "states_at_the_fermi_level_per_eV_per_atom_of_its_element": {"Sc 3d": 0.42, "Mn 3d": 0.48, "Ni 3d": 0.48, "Ge 4s": 0.021, "Ge 4p": 0.18}}, "structure": {"cell": {"a": 3.861, "c": 10.58}, "sites": [["Sc", "2a", 0, 0, 0], ["Mn", "2c", 0, 0.5, 0.25], ["Ni", "2d", 0, 0.5, 0.75], ["Ge", "4e", 0, 0, 0.3867]], "relaxed_in": "r²SCAN", "starting_structure": "a guess, made by putting other elements into a known structure and scaling its cell"}, "ground_state": {"method": "r²SCAN", "program": "our DFT code", "energy_above_hull_meV_per_atom": 53, "magnetic_order": "antiferromagnetic"}, "notes_on_the_results": {"notes": ["Within 1.5 eV of the Fermi level the density of states, per eV and atom and averaged over about 0.1 eV, is highest (0.97) at the lower end of that range. Within 1.5 eV of the Fermi level it is lowest (0.35) at −0.10 eV.", "The remaining notes are on the crystal's structure and ground state.", "A non-collinear magnetic order, of which none was calculated, is likely to be lower.", "In its magnetic order, a distortion strains the crystal by up to 0.5% and shifts atoms by up to 0.01 Å, which is averaged out in the structure that is given."]}, "run_times": {"this_property": ["Our DFT code, r²SCAN single point with density of states (20 atoms, 196 k-points, 1,176-point k-mesh for the density of states, spin-polarised): 3.1 min on 16 vCPUs (AMD EPYC)."]}}